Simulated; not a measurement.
{"formula": "Ac2ReO5", "space_group": "I4/m", "property": "band gap", "method": {"name": "HSE06, without phonons or spin–orbit coupling, but for the values that name the coupling", "program": "dft", "known_error": "In our tests on 25 oxides of early transition metals to which it gave 2 to 4 eV, HSE06 missed the measured gap, mostly an edge of absorption, by 0.4 eV on average, and was usually too wide."}, "notes": ["HSE06's band edges were sought on its k-mesh, at points where the ground state's bands lie at or near their edges, and where its own levels pointed to a narrower gap. So a place that symmetry doesn't fix is usually taken from those bands, and is only rough.", "The change that spin–orbit coupling makes to the gap is from HSE06 made self-consistent with it.", "Coordinates of k are in the reciprocal axes of the conventional cell."], "structure": {"cell": {"a": 9.166, "c": 6.22}, "sites": [["Ac", "8h", 0.1087, 0.3166, 0], ["Re", "4e", 0, 0, 0.3183], ["O", "4d", 0, 0.5, 0.25], ["O", "16i", 0.0917, 0.8176, 0.2447]], "relaxed_in": "r²SCAN", "starting_structure": "a guess, made by putting other elements into another crystal's structure, and relaxing or resizing it with learned potentials"}, "values": {"band_gap_eV": 2.21, "gap_type": "indirect, but nearly direct", "valence_top_at": "near k = (0.5, 0.5, 0.4)", "conduction_bottom_at": "zone-boundary point k = (0.5, 0.5, 0.5)", "least_direct_gap_eV": 2.23, "least_direct_gap_at": "near k = (0.48, 0.47, 0.45)", "band_gap_with_spin_orbit_eV": 2.06, "gap_type_with_spin_orbit": "direct, or nearly so", "least_direct_gap_with_spin_orbit_eV": 2.06}, "ground_state": {"method": "r²SCAN", "program": "dft", "energy_above_hull_meV_per_atom": 0, "band_gap_eV": 1.34, "band_gap_with_spin_orbit_eV": 1.2, "magnetic_order": "none"}, "notes_on_the_results": {"notes": ["At their nearest, the two edges' k-points lie 0.10 Å⁻¹ apart."]}, "run_times": {"this_property": ["HSE06 single point with band energies, 2 runs (16 atoms): 15 s (3×3×3 k-mesh, bands at 4 k-points) and 29 s (81 k-points, bands at 7 k-points) on 32 vCPUs (AMD EPYC).", "HSE06+SOC single point with band energies (16 atoms, 3×3×3 k-mesh, bands at 4 k-points): 25 min on 16 vCPUs (AMD EPYC).", "Together these used 7.1 vCPU-hours."]}}